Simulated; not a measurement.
{"reaction": "IrCp + H2O → IrHCp(OH)", "what": "Oxidative addition in the gas: the metal inserts into the O–H bond of H2O.", "abbreviations": {"Cp": "cyclopentadienyl, C5H5"}, "about": "One reaction of two uncharged molecules in the gas. The first is a precursor for atomic layer or chemical vapour deposition, a fragment of one or the product of its earlier exchanges, and the other a co-reactant, etchant, by-product or radical that it may meet. Such reactions run where doses overlap, and are only analogues of those on a surface. The reaction was listed by rule, so the same pair may react faster in another way, and its molecules may never have been made. Each is taken as a monomer, though some, such as BH3 and many of Al's, dimerise. Formulas show which atoms are joined, and no multiple bonds.", "method": {"program": "PySCF 2.15.1, in Gaussian basis sets with density fitting. Elements beyond Kr have scalar-relativistic core potentials, and lighter ones no relativity.", "search": "The learned potential OrbMol-v2 searched each molecule's shapes, conformers and spins. It sought the path from random guesses with the bonds half made, and by drawing the free molecules together, and followed each saddle down on both sides. Isomers of one complex are taken to interconvert freely.", "structures": "The lowest few forms of each molecule and the lowest path's saddles were relaxed in ωB97X-D3(BJ), in def2-TZVP with def2-SVP on C and H. So were that path's intermediates, and the reactants' complex and the deepest one where the potential binds them by over 34 kJ/mol, in one whole spin. That functional also gave the harmonic vibrations (by finite differences), the dipoles, the Mayer bond orders and the Hirshfeld charges, whose free atoms are spherical, spin-restricted Hartree–Fock ones.", "energies": "Single points on those structures in def2-TZVPD, with no counterpoise correction. ωB97M-V is the main method, and each molecule has the spin that is lowest in it. Open shells are unrestricted, and so is a singlet saddle, pair's complex or molecule with a partly filled d shell, where ωB97X-D3(BJ) finds that lower. Those states were tested for stability only in that functional, from which the others start. The d⁰ molecules of Cr, Ru and Os were tested too, unless a doubt says otherwise, but are taken as open shells only where all four functionals prefer that by 8 kJ/mol or more, since exact exchange favours it. Other singlet molecules are restricted and untested. r²SCAN has no exact exchange, and usually puts barriers too low. Spin–orbit coupling is left out, but for the levels of free O, OH and halogen atoms, which are from separate first-order PBE0 runs in our DFT code.", "CCSD(T)": "On restricted Hartree–Fock orbitals with a frozen core, in def2-TZVPP, plus MP2's change on going to def2-QZVPP. It isn't extrapolated to a complete basis. Transition metals' outer s and p shells, and the d shells of Ga to Br and In to I, are correlated in these valence bases with no counterpoise correction, which overbinds their saddles and complexes (by up to 26 kJ/mol, or 39%, in a few tests in MP2).", "thermal_terms": "Ideal gases at 1 bar, of rigid rotors with unscaled harmonic vibrations, each in one conformer. The entropy of modes under about 100 cm⁻¹ is damped by Grimme's formula. All the methods share these terms.", "rates": "Transition-state theory from the free reactants over each saddle, with Eckart's tunnelling. That is in series with their meeting, as hard spheres 5 Å across, and with the products' parting, by detailed balance with such a meeting (or for a single product, with its falling apart at kT/h). They're forward rates, in the limit of high pressure, with any complex in a steady state. An error of 10 kJ/mol changes one eightfold at 300 °C. The shared entropies' error can be tenfold too, and isn't in the spread."}, "known_errors": ["Against measurements on small molecules, ωB97M-V missed three of our five marks. Its reaction enthalpies are off by 7 kJ/mol on average (8%) in 27 cases with no transition metal, which passed, and by 20 (24%) in 14 with one, which missed. Its 16 rates of abstraction are off threefold on average, which passed. Its 12 other rates are off twentyfold, and their changes between like cases by 106%, which missed. The worst are its only two of transition metals: Ti(NMe2)4 with NH3 is ten million times too slow, for no known reason, and Fe(CO)4 with H2, which changes spin, 20,000 times too fast. Its 20 activation energies are off by 7 kJ/mol (42%), which missed. In that order CCSD(T), which lacks that Ti case, is off by 6%, 16%, elevenfold, eightfold and 21%. Four more cases have no calculated rate. Nearly all the rates are of silanes and germanes, and none is of Mo, W, Ru, Rh or Ir, nor of an exchange between centres, a silylation, an addition to an oxo or a transfer of O.", "In 47 random cases with a rate, most of them small, a separate search from other random starts gave one over ten times higher in 1 (2%), by 300,000 times, and over ten times lower in 2.", "DFT refines only the potential's lowest saddle for a stage, unless that fails. "], "molecules": {"IrCp": {"spin": "triplet", "other_spins_over_it_kJ_mol": {"singlet, as one determinant that mixes spins (⟨S²⟩ is 1.03 in ωB97M-V), so the pure spin's gap can be twice this": {"ωB97M-V": 25.5, "PW6B95-D3(BJ)": 26.3, "PBE0-D3(BJ)": 30.0, "r²SCAN-D4": 35.9}}, "charges_e": ["Ir +0.05"], "dipole_D": 0.71, "symmetry_number": 1}, "H2O": {"spin": "singlet", "reacting_bonds": ["O–H 0.96 Å, order 1.00"], "dipole_D": 2.05, "symmetry_number": 2}, "IrHCp(OH)": {"spin": "singlet", "reacting_bonds": ["Ir–O 1.92 Å, order 1.01", "Ir–H 1.60 Å, order 0.95"], "charges_e": ["Ir +0.15"], "dipole_D": 3.15, "symmetry_number": 1}}, "the_parted_bond_in_the_product": "O–H 2.43 Å, order 0.00", "reaction_enthalpy_at_298_K_kJ_mol": {"ωB97M-V": -264.3, "PW6B95-D3(BJ)": -267.0, "PBE0-D3(BJ)": -267.7, "r²SCAN-D4": -284.3, "CCSD(T)": -286.2, "range": "21.9 kJ/mol, 8% of their mean size", "signs": "agree"}, "of_which_zero_point_kJ_mol": 9.7, "reaction_entropy_at_298_K_J_mol_K": -177.0, "ωB97M-V_reaction_free_energy_at_1_bar_kJ_mol": {"100 °C": -198.2, "200 °C": -180.5, "300 °C": -163.0, "400 °C": -145.6}, "paths": [{"whole_spin": "singlet", "tries": 264, "path": "The lowest found. A lower one may exist.", "stages": [{"saddle_between": "the reactants' complex and the product, by descents in DFT", "imaginary_mode_cm-1": "1152i", "enthalpy_over_the_free_reactants_at_298_K_kJ_mol": {"ωB97M-V": -51.1, "PW6B95-D3(BJ)": -58.7, "PBE0-D3(BJ)": -61.4, "r²SCAN-D4": -76.0, "CCSD(T)": -75.2, "range": "24.9 kJ/mol, 39% of their mean size", "signs": "agree"}, "of_which_zero_point_kJ_mol": -0.3, "entropy_at_298_K_J_mol_K": -164.4, "parting": ["O–H 1.19 Å, order 0.48"], "forming": ["Ir–O 2.08 Å, order 0.48", "Ir–H 1.74 Å, order 0.54"], "charge_on_the_first_reactants_atoms_e": 0.01, "structure_Å": "Ir 0.00 0.00 0.00; C 0.32 -0.35 2.50; H 1.17 -0.07 3.13; C -0.64 0.60 1.89; H -0.72 1.65 2.17; C -1.67 -0.17 1.22; H -2.65 0.17 0.88; C -1.11 -1.48 1.09; H -1.60 -2.33 0.61; C 0.04 -1.59 2.01; H 0.63 -2.50 2.16; O 1.26 1.16 -1.19; H 1.68 1.84 -0.65; H 0.08 1.25 -1.21"}]}, {"whole_spin": "triplet", "tries": 264, "path": "The lowest found. A lower one may exist.", "stages": [{"saddle_between": "the reactants' complex and the product, by descents in DFT", "imaginary_mode_cm-1": "1303i", "enthalpy_over_the_free_reactants_at_298_K_kJ_mol": {"ωB97M-V": -30.6, "PW6B95-D3(BJ)": -34.5, "PBE0-D3(BJ)": -42.6, "r²SCAN-D4": -64.4, "CCSD(T)": -40.3, "range": "33.8 kJ/mol, 80% of their mean size", "signs": "agree"}, "of_which_zero_point_kJ_mol": -1.6, "entropy_at_298_K_J_mol_K": -151.8, "parting": ["O–H 1.34 Å, order 0.38"], "forming": ["Ir–O 2.07 Å, order 0.59", "Ir–H 1.67 Å, order 0.61"], "charge_on_the_first_reactants_atoms_e": 0.03, "spin_on_them": 1.73, "structure_Å": "Ir 0.00 0.00 0.00; C -1.42 -1.54 -0.55; H -1.54 -2.46 0.02; C -0.59 -1.38 -1.72; H 0.07 -2.13 -2.14; C -0.78 -0.06 -2.21; H -0.26 0.38 -3.06; C -1.72 0.60 -1.37; H -2.07 1.63 -1.48; C -2.13 -0.31 -0.34; H -2.89 -0.13 0.42; O 1.93 0.62 0.40; H 2.00 0.71 1.36; H 1.52 -0.64 0.26"}], "lowest_complexes_found": [{"what": "the reactants' complex", "enthalpy_over_the_free_reactants_at_298_K_kJ_mol": {"ωB97M-V": -93.0, "PW6B95-D3(BJ)": -87.9, "PBE0-D3(BJ)": -91.8, "r²SCAN-D4": -97.2, "range": "9.3 kJ/mol, 10% of their mean size", "signs": "agree"}, "entropy_at_298_K_J_mol_K": -136.1, "parting": ["O–H 0.97 Å, order 0.96"], "forming": ["Ir–O 2.19 Å, order 0.32", "Ir–H 2.65 Å, order 0.00"], "charge_on_the_first_reactants_atoms_e": -0.23, "spin_on_them": 1.94}]}], "rates": {"whole_spin": "singlet", "°C": [100, 200, 300, 400], "log10_rate_constant_cm3_per_molecule_and_s": {"ωB97M-V": [-9.3, -9.5, -10.0, -10.5], "PW6B95-D3(BJ)": [-9.3, -9.3, -9.5, -10.0], "PBE0-D3(BJ)": [-9.3, -9.2, -9.4, -9.8], "r²SCAN-D4": [-9.3, -9.2, -9.2, -9.2], "CCSD(T)": [-9.3, -9.2, -9.2, -9.3], "range": [0.0, 0.3, 0.8, 1.3]}, "ωB97M-V_log10_chance_per_collision": [0.0, -0.3, -0.8, -1.4], "ωB97M-V_limited_at_300_°C_by": "a saddle", "ωB97M-V_tunnelling_factor_at_the_highest_saddle": [1.0, 1.0, 1.0, 1.0]}, "doubts": ["A single product has to lose its energy in collisions, so at a reactor's low pressure the rate can be far lower, or the product may fall apart in another way.", "An open 5d shell has strong spin–orbit coupling, which is left out, and can move these energies by tens of kJ/mol.", "Some of these results are doubtful; see the notes after them."], "notes_on_the_results": {"doubts": ["The rate is the singlet path's, which the reactants in their lowest spins can reach only by a change of spin. That crossing wasn't calculated, and can make it far slower.", "The triplet path, which the reactants enter with no crossing, gives a log10 rate constant of -11.2 at 300 °C in ωB97M-V, which is what would remain if they never crossed on the way in.", "Its highest saddle lies below the free reactants in electronic energy, where transition-state theory overstates the rate. No barrier was sought on the way into the complex before it."]}, "run_times": ["search over shapes, conformers and spins, with the learned potential OrbMol-v2, 3 runs (3 to 14 atoms): 13 to 88 s each on 4 vCPUs (AMD EPYC, Intel Xeon).", "ωB97X-D3(BJ) relaxations and vibrations, and single points in four functionals, in PySCF, 2 runs (11 to 14 atoms): 628 to 1,081 s each on 8 vCPUs (AMD EPYC).", "ωB97X-D3(BJ) relaxations and vibrations, and single points in four functionals, in PySCF (3 atoms): 18 s on 4 vCPUs (AMD EPYC).", "search for a reaction's path, with the learned potential OrbMol-v2, 4 runs (14 atoms): 254 to 448 s each on 16 vCPUs (AMD EPYC, Intel Xeon).", "ωB97X-D3(BJ) saddle search and vibrations, and single points in four functionals, in PySCF, 2 runs (14 atoms): 1,168 to 1,178 s each on 8 vCPUs (AMD EPYC).", "CCSD(T) in a triple-zeta basis, and MP2 in that and a quadruple-zeta one, in PySCF, 3 runs (11 to 14 atoms): 1,931 to 4,381 s each on 16 vCPUs (AMD EPYC).", "ωB97X-D3(BJ) relaxation of a complex, its vibrations, and single points in four functionals, in PySCF (14 atoms): 1,060 s on 8 vCPUs (AMD EPYC).", "CCSD(T) in a triple-zeta basis, and MP2 in that and a quadruple-zeta one, in PySCF (14 atoms): 11,182 s on 32 vCPUs (AMD EPYC).", "CCSD(T) in a triple-zeta basis, and MP2 in that and a quadruple-zeta one, in PySCF (3 atoms): 5 s on 4 vCPUs (AMD EPYC)."]}